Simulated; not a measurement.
{"formula": "RaSbO2At", "space_group": "Cmcm", "property": "relaxed structure and formation energy", "method": {"name": "r²SCAN+rVV10", "program": "our DFT code", "known_error": "On compounds with a large volume per atom in our tests, it missed measured formation enthalpies by 0.06 eV per atom and volumes by 1.7% on average."}, "notes": ["A learned potential took the relaxation's first steps, and DFT finished it. No distortion of lower symmetry was looked for, except any that an order of spins or orbitals brings, so the crystal may be unstable against one.", "The values with spin–orbit coupling rest on a further run, with no atom moved. All the others leave it out. In our tests on six compounds, our DFT code and VASP differed by 0.01 eV per atom on average in the coupling's effect on the formation energy.", "The hull is built from a list of measured and predicted phases of these elements, in the same method. Most of those were relaxed by a learned potential and then loosely by DFT, which in a few left the potential's cell as it was.", "Our list of phases has no other structure of this formula, so none was compared.", "Nearly all the compounds of At and Ra from which the hull is built are copies of like elements' compounds, so a missing competing phase is likelier than usual.", "Spin–orbit coupling, left out unless a result names it, is strong in At. In our r²SCAN tests it raised four astatides' formation energies by 0.2 eV per At atom, lowered KAtF₄'s by as much, and narrowed the astatides' gaps by up to 0.9 eV.", "The gap in r²SCAN+rVV10 is typically 20 to 30% too narrow, by our tests.", "With spin–orbit coupling a gap in r²SCAN+rVV10 is usually too narrow, so it needn't be nearer the real one than the gap without."], "values": {"formation_energy_eV_per_atom": -1.957, "energy_above_hull_meV_per_atom": 0, "band_gap_eV": 2.68, "gap_is_direct": false, "least_direct_gap_eV": 2.74, "density_g_per_cm3": 7.36, "volume_Å3_per_atom": 26.6, "magnetic_order": "none", "formation_energy_with_spin_orbit_eV_per_atom": -1.908, "band_gap_with_spin_orbit_eV": 2.11, "least_direct_gap_with_spin_orbit_eV": 2.45, "dimensions_of_bonding": 3, "is_polar": false, "nearest_neighbours_Å": {"Sb–O": 2.11, "Ra–O": 2.8, "Ra–At": 3.62}, "neighbours": {"Ra": "4 O at 2.80 Å and 4 At (2 at 3.62 and 2 at 3.76 Å) [RaO₄At₄ square antiprism]", "Sb": "4 O at 2.11 Å [SbO₄, all to one side, with angles of 75, 84 and 130°]", "O": "2 Sb at 2.11 Å (105° apart) and 2 Ra at 2.80 Å", "At": "4 Ra (2 at 3.62 and 2 at 3.76 Å)"}, "shortest_distances_of_other_pairs_Å": {"Sb–Sb": 3.34, "Ra–Sb": 3.97}, "lowest_mixture_of_other_formulas": [{"formula": "RaSb2O6", "space_group": "P-31m", "share_of_atoms": 0.386, "formation_energy_eV_per_atom": -2.097, "structure_is_by_analogy": true}, {"formula": "RaAt2", "space_group": "P-62m", "share_of_atoms": 0.3, "formation_energy_eV_per_atom": -1.79, "structure_is_by_analogy": true}, {"formula": "Ra2Sb2O5", "space_group": "Pnma", "share_of_atoms": 0.257, "formation_energy_eV_per_atom": -2.238, "structure_is_by_analogy": true}, {"formula": "Sb", "share_of_atoms": 0.057}], "energy_above_that_mixture_meV_per_atom": -36}, "structure": {"cell": {"a": 6.192, "b": 15.174, "c": 5.662}, "sites": [["Ra", "4c", 0, 0.1052, 0.25], ["Sb", "4c", 0, 0.4415, 0.25], ["O", "8e", 0.2928, 0, 0], ["At", "4c", 0, 0.7459, 0.25]], "relaxed_in": "r²SCAN+rVV10", "before_relaxation": {"source": "a guess, made by putting other elements into another crystal's structure, with its cell estimated from like compounds, by learned potentials and a fit to DFT's volumes", "space_group": "Cmcm", "cell": {"a": 6.308, "b": 15.843, "c": 5.593}, "sites": [["Ra", "4c", 0, 0.0997, 0.25], ["Sb", "4c", 0, 0.443, 0.25], ["O", "8e", 0.2972, 0, 0], ["At", "4c", 0, 0.7487, 0.25]]}}, "notes_on_the_results": {"notes": ["Through its 4 O, Ra shares edges with 2 Ra and 2 Sb, and corners with 4 Sb. Through its 4 O, Sb shares edges with 2 Ra and 2 Sb, and corners with 4 Ra. That count leaves out At.", "The formation energy is relative to bcc Ra, rhombohedral Sb, O₂ molecules and solid At₂ (a calculated form, as the solid has never been made).", "The relaxed crystal is itself among the listed phases, one built by analogy with a form of BaSbO₂I.", "Astatine and radium have no stable isotopes, so this crystal is radioactive.", "No moments survive from a start with parallel spins.", "The band gap is indirect, from a point near k = (0.5, 0, 0) to a point near k = (0.32, 0, 0). At their nearest, the two edges' k-points lie 0.19 Å⁻¹ apart. The least direct gap lies at a point near k = (0.38, 0.05, 0). Here k is in the reciprocal axes of the conventional cell."]}, "run_times": {"relaxation_and_ground_state": ["The learned potential PET-MAD, first guess at the structure, which DFT may not use (10 atoms): 12 s on 4 vCPUs (Intel Xeon).", "Our DFT code, r²SCAN+rVV10 single point, 3 runs (10 atoms): from 31 s (24 k-points) to 94 s (36 k-points, spin-polarised) on 4 vCPUs (Intel Xeon), summing to 3.2 min.", "Our DFT code, r²SCAN+rVV10 relaxation (10 atoms, 36 k-points, 16 steps): 7.3 min on 4 vCPUs (Intel Xeon).", "Our DFT code, r²SCAN+rVV10 single point with band energies (10 atoms, 36 k-points, bands at 64 k-points): 21 s on 16 vCPUs (Intel Xeon).", "Our DFT code, r²SCAN+rVV10 single point with band energies, 2 runs (10 atoms, 36 k-points): 50 s (bands at 34 k-points) and 50 s (bands at 20 k-points) on 4 vCPUs (Intel Xeon).", "Our DFT code, r²SCAN+rVV10+SOC single point with band energies, 2 runs (10 atoms, 24 k-points): 55 s (bands at 12 k-points) and 5.5 min (with a search for the band edges over many further k-points) on 16 vCPUs (Intel Xeon).", "Together these used 2.6 vCPU-hours."]}}